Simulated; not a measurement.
{"property": "nucleation of a metal on a surface: a small cluster", "metal": "Ir", "atoms": 2, "substrate": "Si(100)-(2×1), with one H on each dimer atom", "series": ["Ir clusters on Si(100)-(2×1), with one H on each dimer atom, by the number of atoms", "Clusters of 2 atoms on Si(100)-(2×1), with one H on each dimer atom, by the metal", "Clusters of 2 Ir atoms, by the substrate"], "slab": "The slab was cut from the bulk crystal, with 7 atomic layers and an H-capped back. The lowest 2 layers and their H are held. Its cell has 80 atoms. This is the flat monohydride, whereas a wafer that was last cleaned in HF is rougher and richer in H.", "method": "Plane-wave PAW DFT, with a dipole correction, a 2×2 k-mesh shifted off Γ and 0.03 eV of Gaussian smearing, from which the energies are extrapolated to none. r²SCAN+rVV10 (cutoff 570 eV) chose the structures. PBEsol (510 eV) and rev-vdW-DF2 (510 eV) relaxed those again wherever they give a value, with no wider search. All are on r²SCAN+rVV10's lattice. HSE06+D3(BJ) (510 eV) gives single points on r²SCAN+rVV10's structures. In the DFT code each final energy had a search for lower electronic states with collinear spins, which doesn't try every magnetic order. There is no spin–orbit, zero-point or thermal term, and no vibrations were calculated. The free atom is in each method's lowest state, which needn't be the real atom's.", "search": "The learned potentials PET-MAD-S v1.6.0 and PET-OMat-S v1.0.0 (with D3) and a third one relaxed 486 random, grown and altered starts, some of them as deep as the lone adatom, and any that split or came within 4.3 Å of its periodic image was dropped. r²SCAN+rVV10 at 450 eV on a 1×1 k-mesh shifted off Γ began to relax 12 of their low structures, and went on with 6, of which 3 had the full settings. A potential also chose some of the relaxations' steps, but every structure here ends on DFT's own forces (at most 0.06 eV/Å, or 0.08 in the other relaxed methods). The lone adatom was relaxed from a structure that another search had found.", "definitions": "On the learned potentials most of this metal's clusters break bonds of this surface, so flat and heaped ones aren't compared. The energies are of the lowest structure that was met by relaxing clusters onto the surface, and include any reaction, so the binding against free atoms is only a lower bound. A positive binding is a gain.", "known_errors": "This method missed our own marks against measurements. In r²SCAN+rVV10, dimers' binding on metals had a median error of 47% (0.09 eV; always guessing the measured median gives 34%), too strong in 6 of 14, with the right sign in 10 of 11 changes over 0.1 eV. Lone atoms' binding, nearly all on metals, had a median error of 26% (0.53 eV; always guessing the measured median gives 15%), too strong in 21 of 26, with the right sign in 48 of 62 changes over 0.1 eV. Whether the flat cluster of six is the lower gave the observed wetting in 50 of 59 pairs, and wrongly said 'wets' in 9 and 'does not wet' in 0, while guessing that metals alone are wetted gets 50. No nitride, silica or passivated face was among these. A search of twice the effort from another seed, on 5 random pairs of this sort, ended over 0.1 eV lower for 3 of 10 structures and as much higher for 1 (by at most 0.6 eV, or 4% of that one's binding against free atoms).", "doubts": ["Some of these results are doubtful; see the notes after them."], "energies_eV": {"binding per atom, against lone adatoms": {"r²SCAN+rVV10": 0.22, "PBEsol": 0.22, "rev-vdW-DF2": 0.27, "HSE06+D3(BJ)": 0.33}, "energy per atom over the bulk metal": {"r²SCAN+rVV10": 1.56, "PBEsol": 1.24, "rev-vdW-DF2": 1.52}, "binding per atom, against free atoms": {"r²SCAN+rVV10": 6.02, "PBEsol": 7.14, "rev-vdW-DF2": 6.19, "HSE06+D3(BJ)": 5.84}}, "agreement_on_the_sign": {"binding per atom, against lone adatoms": "all 4 methods agree"}, "structures_in_r²SCAN+rVV10": {"surface_cell_ang": [[10.87, 0.0], [0.0, 10.87]], "lowest": {"shape": "a line", "raised_atoms": 0, "distances_between_neighbours_ang": [3.22], "each_atom's_nearest_in_the_slab_ang": ["Si 2.27, Si 2.46, Si 2.46, Si 2.47, Si 2.48", "Si 2.27, Si 2.46, Si 2.46, Si 2.47, Si 2.48"], "heights_over_the_clean_slab's_highest_atom_but_H_ang": [-1.6, -1.6], "largest_move_of_a_slab_atom_but_H_ang": 0.74, "bader_charge_e": -2.86, "atoms'_Hirshfeld_moments_muB": [0.0, 0.0], "moment_of_the_cell_muB": 0.0, "highest_filled_and_lowest_empty_level_on_the_mesh_from_the_vacuum_eV": [-4.71, -4.13], "binding_within_the_cluster_lifted_off_and_frozen_eV": 1.4, "binding_of_that_frozen_cluster_to_the_slab_eV": 10.64, "distance_to_its_periodic_image_ang": 8.9, "atoms_from_its_middle_ang": ["Ir 1.14 1.14 0.00", "Ir -1.14 -1.14 0.00"], "nearest_slab_atoms_ang": ["Si 0.00 0.00 -1.60", "Si 1.53 1.53 -2.39", "Si -1.53 -1.53 -2.39", "Si -2.80 -2.80 -0.72", "Si 2.80 2.81 -0.72", "Si 1.29 -1.29 0.46", "Si -1.29 1.29 0.46", "Si 0.43 -3.14 1.70", "Si -0.43 3.14 1.70", "Si 3.14 -0.43 1.70", "Si -3.14 0.43 1.70", "Si -1.30 -4.20 0.48", "Si 4.20 1.30 0.48", "Si 1.30 4.20 0.48", "Si -4.20 -1.30 0.48"]}}, "states_in_HSE06+D3(BJ)": {"lowest": {"moment_of_the_cell_muB": 0.0, "highest_filled_and_lowest_empty_level_on_the_mesh_from_the_vacuum_eV": [-4.88, -3.96]}, "clean slab": {"band_edges_from_the_vacuum_on_a_2x2_mesh_through_Gamma_eV": [-5.43, -3.59]}}, "lone_adatom": {"binding_against_the_free_atom_eV": {"r²SCAN+rVV10": 5.8, "PBEsol": 6.91, "rev-vdW-DF2": 5.92, "HSE06+D3(BJ)": 5.51}, "in_r²SCAN+rVV10": {"each_atom's_nearest_in_the_slab_ang": ["Si 2.36, Si 2.38, Si 2.38, Si 2.42, Si 2.42, Si 2.43"], "heights_over_the_clean_slab's_highest_atom_but_H_ang": [-1.58], "largest_move_of_a_slab_atom_but_H_ang": 0.18, "bader_charge_e": -1.54, "atoms'_Hirshfeld_moments_muB": [0.0], "moment_of_the_cell_muB": 0.0, "work_function_eV": 4.62}}, "free_atom's_unpaired_electrons": {"r²SCAN+rVV10": 3.0, "PBEsol": 3.0, "rev-vdW-DF2": 3.0, "HSE06+D3(BJ)": 3.0}, "bulk_metal_cohesive_energy_eV": {"r²SCAN+rVV10": 7.58, "PBEsol": 8.38, "rev-vdW-DF2": 7.71}, "clean_slab_in_r²SCAN+rVV10": {"band_edges_from_the_vacuum_on_a_2x2_mesh_through_Gamma_eV": [-5.19, -3.77]}, "notes_on_the_results": {"doubts": ["The lone adatom lies 1.6 Å below the slab's highest atom but H, and so in the surface or a hollow of it.", "An atom of the lowest cluster lies 1.6 Å below the slab's highest atom but H, and so in the surface or a hollow of it.", "The cluster that the energies use lies wholly beneath the slab's top layer, so they say nothing of how the metal binds to this surface or wets it.", "On the learned potentials, bonds of the slab parted under 100% of the clusters of four that were let down on it. Such structures are many, so a lower one may well have been missed, for the lone adatom too."]}, "run_times": ["relaxations with a learned potential, and not DFT, 3 runs (81 to 82 atoms): 12 to 22 s each on one shared H100.", "search for a cluster's structures on the learned potential PET-MAD-S v1.6.0, 2 runs (81 to 82 atoms): 648 to 1,531 s each on 8 vCPUs (AMD EPYC).", "search for a cluster's structures on the learned potential PET-OMat-S v1.0.0, 2 runs (81 to 82 atoms): 324 to 991 s each on 8 vCPUs (AMD EPYC).", "r²SCAN+rVV10 points of a first look at a cluster, in the DFT code, 12 runs (81 to 82 atoms): 72 to 188 s each on 8 vCPUs (AMD EPYC, Intel Xeon).", "r²SCAN+rVV10 points of a first look at a cluster (first steps chosen on PET-MAD-S v1.6.0, corrected to them), in the DFT code, 2 runs (81 to 82 atoms): 145 to 245 s each on 8 vCPUs (Intel Xeon).", "r²SCAN+rVV10 points of a first look at a cluster (first steps chosen on PET-OMat-S v1.0.0, corrected to them), in the DFT code, 2 runs (81 to 82 atoms): 227 to 264 s each on 8 vCPUs (Intel Xeon).", "r²SCAN+rVV10 points that relax a cluster, in the DFT code, 2 runs (82 atoms): 13 to 87 s each on 8 vCPUs (AMD EPYC, Intel Xeon).", "r²SCAN+rVV10 points that relax a cluster (first steps chosen on PET-MAD-S v1.6.0, corrected to them), in the DFT code (82 atoms): 69 s on 8 vCPUs (AMD EPYC).", "r²SCAN+rVV10 points that relax a cluster, with the search for lower states, in the DFT code, 2 runs (81 to 82 atoms): 257 to 275 s each on 16 vCPUs (AMD EPYC, Intel Xeon).", "r²SCAN+rVV10 points that relax a cluster, with the search for lower states (first steps chosen on PET-MAD-S v1.6.0, corrected to them), in the DFT code (82 atoms): 153 s on 16 vCPUs (AMD EPYC).", "search for a cluster's structures at the lone adatom's depth, on the learned potential PET-MAD-S v1.6.0 (82 atoms): 108 s on 16 vCPUs (AMD EPYC).", "search for a cluster's structures at the lone adatom's depth, on the learned potential PET-OMat-S v1.0.0 (82 atoms): 73 s on 16 vCPUs (Intel Xeon).", "r²SCAN+rVV10 points of a first look at a cluster (first steps chosen on PET-MAD-S v1.6.0, corrected to them), in the DFT code, 2 runs (82 atoms): 19 to 20 s each on one H100.", "r²SCAN+rVV10 points of a first look at a cluster (first steps chosen on PET-OMat-S v1.0.0, corrected to them), in the DFT code, 2 runs (82 atoms): 24 to 32 s each on one H100.", "r²SCAN+rVV10 points that relax a cluster (first steps chosen on PET-OMat-S v1.0.0, corrected to them), in the DFT code, 2 runs (82 atoms): 18 to 28 s each on one H100.", "r²SCAN+rVV10 points that relax a cluster, with the search for lower states (first steps chosen on PET-OMat-S v1.0.0, corrected to them), in the DFT code (82 atoms): 28 s on one H100.", "PBEsol points that relax a cluster, with the search for lower states (first steps chosen on PET-OMat-S v1.0.0, corrected to them), in the DFT code (82 atoms): 27 s on one H100.", "rev-vdW-DF2 points that relax a cluster, with the search for lower states (first steps chosen on PET-OMat-S v1.0.0, corrected to them), in the DFT code (82 atoms): 32 s on one H100.", "HSE06+D3(BJ) single point of a cluster on its slab, with the search for lower states, in the DFT code, 2 runs (81 to 82 atoms): 32 to 36 s each on one H100.", "r²SCAN+rVV10 single points of a cluster lifted off its slab, with the search for lower states, in the DFT code (2 atoms): 27 s on one H100.", "r²SCAN+rVV10 relaxation of a clean slab (80 atoms): 55 s on 16 vCPUs (AMD EPYC).", "test of whether clusters break a slab's bonds, on the learned potential PET-MAD-S v1.6.0 (84 atoms): 433 s on 4 vCPUs (AMD EPYC).", "test of whether clusters break a slab's bonds, on the learned potential PET-OMat-S v1.0.0 (84 atoms): 217 s on 4 vCPUs (AMD EPYC).", "drawing of a cluster's random starts, 5 runs (81 to 83 atoms): 1 to 3 s each on 4 vCPUs (AMD EPYC).", "r²SCAN+rVV10 points that relax a cluster (first steps chosen on PET-OMat-S v1.0.0, corrected to them), in the DFT code (81 atoms): 78 s on 8 vCPUs (Intel Xeon).", "r²SCAN+rVV10 points that relax a cluster, with the search for lower states (first steps chosen on PET-OMat-S v1.0.0, corrected to them), in the DFT code (81 atoms): 658 s on 16 vCPUs (Intel Xeon).", "PBEsol relaxation of a clean slab, 2 runs (80 atoms): 13 to 35 s each on 16 vCPUs (AMD EPYC).", "PBEsol points that relax a cluster, with the search for lower states, in the DFT code (81 atoms): 61 s on 16 vCPUs (AMD EPYC).", "rev-vdW-DF2 relaxation of a clean slab, 2 runs (80 atoms): 22 to 52 s each on 16 vCPUs (AMD EPYC).", "rev-vdW-DF2 points that relax a cluster, with the search for lower states, in the DFT code (81 atoms): 199 s on 16 vCPUs (Intel Xeon).", "HSE06+D3(BJ) single point of a cluster on its slab, with the search for lower states, in the DFT code (81 atoms): 24 s on one H200.", "r²SCAN+rVV10 points that relax a cluster, with the search for lower states, in the DFT code (81 atoms): 23 s on one H100.", "PBEsol points that relax a cluster, with the search for lower states, in the DFT code (81 atoms): 17 s on one H100.", "rev-vdW-DF2 points that relax a cluster, with the search for lower states, in the DFT code (81 atoms): 15 s on one H100.", "r²SCAN+rVV10 single point of a clean slab, with the search for lower states, in the DFT code (80 atoms): 89 s on 16 vCPUs (Intel Xeon).", "r²SCAN+rVV10 states of a free atom in the DFT code (1 atoms): 242 s on 8 vCPUs (AMD EPYC).", "r²SCAN+rVV10 relaxation of a bulk metal in the DFT code (1 atoms): 12 s on 8 vCPUs (AMD EPYC).", "r²SCAN+rVV10 single point of a clean slab, for its band edges, in the DFT code (80 atoms): 10 s on one H200.", "PBEsol single point of a clean slab, with the search for lower states, in the DFT code (80 atoms): 42 s on 16 vCPUs (AMD EPYC).", "PBEsol states of a free atom in the DFT code (1 atoms): 33 s on 8 vCPUs (AMD EPYC).", "PBEsol relaxation of a bulk metal in the DFT code (1 atoms): 8 s on 8 vCPUs (AMD EPYC).", "rev-vdW-DF2 single point of a clean slab, with the search for lower states, in the DFT code (80 atoms): 49 s on 16 vCPUs (AMD EPYC).", "rev-vdW-DF2 states of a free atom in the DFT code (1 atoms): 81 s on 8 vCPUs (AMD EPYC).", "rev-vdW-DF2 relaxation of a bulk metal in the DFT code (1 atoms): 10 s on 8 vCPUs (AMD EPYC).", "HSE06+D3(BJ) single point of a clean slab, with the search for lower states, in the DFT code (80 atoms): 26 s on one H200.", "HSE06+D3(BJ) states of a free atom in the DFT code (1 atoms): 86 s on 8 vCPUs (AMD EPYC).", "HSE06+D3(BJ) single point of a clean slab, for its band edges, in the DFT code (80 atoms): 11 s on one H100."]}